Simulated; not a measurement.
{"formula": "Sr11Ir4O24", "space_group": "I4_1/a", "property": "phonon spectrum", "method": {"name": "harmonic phonons by finite displacements in r²SCAN", "program": "The DFT code for the forces and phonopy 4.13 for the interpolation, with our own scripts for the force constants and sums", "known_error": "In our tests on crystals that r²SCAN makes magnetic metals, the highest optical frequency at Γ, without any longitudinal shift, was typically 4% from the measured one and at worst 19% (12 crystals), but it gave a stable ferromagnet (hcp Co) a large imaginary mode in two programs."}, "notes": ["Its magnetic state has less symmetry than its space group, as has any distortion that comes with it, which can split modes, and where it makes two kinds of one named point, the softer is listed.", "The electrons are smeared by 0.15 eV, which weakens any anomaly that comes from the Fermi surface.", "The sums over the modes are given whether or not the crystal survives to each temperature, and leave out anharmonicity, thermal expansion, the electrons' part and the spins' part.", "The forces are those of its calculated ferrimagnetic order at 0 K.", "The k-points can move a metal's low modes far: in our tests a denser mesh raised one by half in one metal, and made a large imaginary one real in another.", "The spectrum is that of this magnetic state, and weak moments that the real metal lacks could hide an instability.", "An instability that the Fermi surface causes between the calculated wavevectors could be missed, as could a weak one to a uniform strain.", "The Debye temperature is that of a Debye spectrum with the same mean frequency, and can lie far from the usual one, which rests on the sound waves.", "The values leave out spin–orbit coupling.", "The remaining notes are on the crystal's structure and ground state.", "Without a U, r²SCAN can turn an insulating oxide or halide with moments into a metal.", "The magnetic orders were compared without spin–orbit coupling, which is strong on Ir, and can change which is lowest.", "r²SCAN can give a metal moments that are too large, or that the real one lacks, and can choose the wrong order."], "caution": "Some of these results are doubtful; see the notes after them.", "structure": {"origin_choice": 2, "cell": {"a": 11.691, "c": 16.074}, "sites": [["Sr", "4a", 0, 0.25, 0.125], ["Sr", "8e", 0, 0.25, 0.3622], ["Sr", "16f", 0.0261, 0.0383, 0.7182], ["Sr", "16f", 0.2058, 0.014, 0.1367], ["Ir", "8c", 0, 0, 0], ["Ir", "8d", 0, 0, 0.5], ["O", "16f", 0.0121, 0.4753, 0.1183], ["O", "16f", 0.0785, 0.4229, 0.5864], ["O", "16f", 0.0957, 0.1269, 0.4772], ["O", "16f", 0.1061, 0.4346, 0.4221], ["O", "16f", 0.1135, 0.1166, 0.998], ["O", "16f", 0.1207, 0.3856, 0.9815]], "relaxed_in": "r²SCAN", "starting_structure": "a guess, made by putting other elements into another crystal's structure, and relaxing or resizing it with learned potentials"}, "values": {"has_imaginary_modes": false, "highest_frequency_cm-1": 740, "optical_frequencies_at_gamma_cm-1": [37, 46, 61, 62, 65, 65, 67, 70, 71, 72, 72, 73, 78, 79, 80, 80, 80, 81, 81, 82, 87, 88, 90, 90, 91, 92, 92, 92, 99, 100, 100, 101, 102, 104, 104, 104, 105, 110, 111, 112, 113, 115, 116, 117, 122, 124, 124, 124, 124, 125, 125, 126, 127, 129, 131, 131, 132, 136, 136, 137, 137, 142, 143, 144, 144, 147, 147, 148, 148, 150, 152, 152, 153, 154, 156, 156, 156, 159, 160, 162, 162, 163, 163, 169, 169, 170, 170, 171, 174, 174, 179, 184, 184, 185, 193, 193, 197, 200, 200, 208, 209, 210, 210, 217, 220, 221, 224, 230, 231, 237, 240, 241, 242, 243, 246, 251, 252, 258, 260, 270, 273, 275, 279, 294, 295, 301, 307, 308, 312, 313, 313, 327, 328, 329, 337, 337, 338, 343, 346, 348, 350, 351, 353, 355, 356, 357, 365, 366, 368, 368, 369, 373, 373, 374, 375, 375, 375, 378, 379, 382, 391, 393, 395, 399, 399, 405, 409, 411, 411, 412, 420, 420, 421, 428, 429, 429, 429, 435, 435, 435, 436, 444, 447, 508, 510, 513, 517, 526, 528, 531, 534, 535, 538, 544, 556, 561, 562, 567, 567, 568, 568, 568, 571, 580, 583, 591, 597, 598, 604, 605, 618, 620, 624, 626, 645, 647, 649, 649, 651, 653, 658, 658, 667, 673, 680, 681, 708, 712, 712, 713, 740], "dispersion_cm-1": {"(ζ, 0, 0)": {"ζ = 0": [0, 0, 0, 37, 46, 61, 62, 65, 65, 67, 70, 71, 72, 72, 73, 78, 79, "…", 708, 712, 712, 713, 740], "ζ = 1/2*": [34, 35, 43, 43, 58, 60, 60, 62, 64, 65, 65, 68, 69, 73, 73, 74, "…", 699, 700, 717, 719, 733], "ζ = 1*": [40, 43, 47, 48, 54, 55, 58, 58, 58, 58, 65, 65, 70, 72, 72, 73, "…", 710, 711, 712, 721, 724]}, "(ζ, ζ, 0)": {"ζ = 0": [0, 0, 0, 37, 46, 61, 62, 65, 65, 67, 70, 71, 72, 72, 73, 78, 79, "…", 708, 712, 712, 713, 740], "ζ = 1/4*": [26, 29, 39, 44, 47, 60, 61, 63, 66, 67, 70, 70, 72, 73, 73, "…", 707, 710, 712, 713, 737], "ζ = 1/2*": [39, 39, 51, 51, 54, 54, 59, 59, 65, 65, 69, 69, 73, 73, 76, 76, 78, 78, 82, 82, 85, 85, 86, 86, 89, 89, 94, 94, 95, 95, "…", 656, 656, 681, 681, 707, 707, 713, 713, 724, 724]}, "(0, 0, ζ)": {"ζ = 0": [0, 0, 0, 37, 46, 61, 62, 65, 65, 67, 70, 71, 72, 72, 73, 78, 79, "…", 708, 712, 712, 713, 740], "ζ = 1/2*": [29, 30, 39, 44, 45, 58, 59, 63, 64, 64, 64, 67, 68, 69, 71, "…", 709, 712, 712, 712, 736], "ζ = 1*": [40, 43, 47, 48, 54, 55, 58, 58, 58, 58, 65, 65, 70, 72, 72, 73, "…", 710, 711, 712, 721, 724]}}, "density_of_states": {"bin_width_cm-1": 40, "percent_of_modes": [1, 7, 13, 14, 9, 5, 5, 4, 6, 8, 7, 1, 2, 4, 5, 3, 3, 3, 1]}, "mean_frequency_cm-1": 298, "mean_frequency_by_element_cm-1": {"Sr": 130, "Ir": 196, "O": 391}, "debye_temperature_of_the_mean_frequency_K": 571, "widest_gap_cm-1": 61, "branch_groups": [{"branches": 126, "range_cm-1": [0, 285], "kinetic_energy_percent": {"Sr": 52, "O": 34, "Ir": 14}}, {"branches": 8, "range_cm-1": [294, 315], "kinetic_energy_percent": {"O": 94}}, {"branches": 52, "range_cm-1": [325, 447], "kinetic_energy_percent": {"O": 92}}, {"branches": 48, "range_cm-1": [508, 740], "kinetic_energy_percent": {"O": 95}}], "zero_point_energy_meV_per_atom": 55.3, "vibrational_free_energy_meV_per_atom": {"50 K": 55, "100 K": 52, "200 K": 40, "298 K": 18, "600 K": -85, "1000 K": -279}, "vibrational_entropy_J_per_K_mol_atoms": {"50 K": 2.4, "100 K": 7.5, "200 K": 17.0, "298 K": 24.6, "600 K": 40.1, "1000 K": 52.4}, "isochoric_heat_capacity_J_per_K_mol_atoms": {"50 K": 4.8, "100 K": 10.4, "200 K": 17.1, "298 K": 20.4, "600 K": 23.6, "1000 K": 24.4}, "isochoric_specific_heat_at_298_K_J_per_g_K": 0.375, "mean_on_site_force_constant_N_per_m": {"Sr": 103, "Ir": 742, "O": 173}, "rms_displacement_along_one_axis_at_298_K_Å": {"Sr": 0.095, "Ir": 0.065, "O": 0.1}, "rms_displacement_along_one_axis_at_0_K_Å": {"Sr": 0.042, "Ir": 0.028, "O": 0.061}, "rms_displacement_by_axis_at_298_K_Å": {"Sr": {"c": 0.108, "perpendicular to c": 0.088}, "Ir": {"c": 0.067, "perpendicular to c": 0.064}, "O": {"c": 0.098, "perpendicular to c": 0.101}}}, "ground_state": {"method": "r²SCAN", "program": "dft", "energy_above_hull_meV_per_atom": 0, "magnetic_order": "ferrimagnetic", "kind_of_order_is_decided_in_this_method": false}, "notes_on_the_results": {"notes": ["The force constants are from frozen waves at Γ alone, on a superlattice that is at least 11 Å across.", "No wave that doubles the cell was calculated.", "It's calculated as a metal, without LO–TO splitting, so if the real crystal has a gap, the top of each band of modes may be too low.", "The dispersion's lines are in the reciprocal axes of the conventional cell, and run from Γ up to the wave that doubles the primitive cell. A point with * is interpolated, which is least sure for the lowest branches, and can make a real mode imaginary. The moments make some equivalent directions unlike. Each line is only one of those, and its indices don't say which. Only the lowest and the highest modes are listed, and … stands for the rest.", "The remaining notes are on the crystal's structure and ground state.", "The magnetic order is undecided, since the lowest states are too close to rank with confidence.", "In its magnetic order, a distortion shifts atoms by up to 0.02 Å, which is averaged out in the structure that is given."]}, "run_times": {"this_property": ["r²SCAN single point, 133 runs (78 atoms, 48 k-points, spin-polarised): 2.6 to 13 min each on 16 vCPUs, summing to 14 h.", "phonopy, phonon spectrum and thermal properties from given force constants (78 atoms): 6 s on 4 vCPUs (Intel Xeon).", "phonopy, phonon density of states from given force constants (78 atoms): 3 s on 4 vCPUs (Intel Xeon).", "phonopy, phonon dispersion from given force constants (78 atoms): 1 s on 4 vCPUs (Intel Xeon).", "Together these used 223 vCPU-hours."]}}